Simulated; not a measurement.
{"material": "R3m MoS₂(0001) on Pm-3m TlBr(110)", "family": "junctions of semiconductors and insulators", "design": {"substrate": "TlBr", "film": "MoS2 R3m", "fit": 1}, "method": "One abrupt interface between two stoichiometric slabs in vacuum, at 0 K, with the film strained to the substrate. Indices are on the axes of each space group's standard setting. Each crystal was relaxed beforehand in r²SCAN+rVV10 in VASP. The learned potential PET-MAD ranked its faces and endings, and with D3 chose the arrangement, and but for magnetic metals and some other magnets set the film's thinning and inner displacements and each slab's far face, which DFT holds as they are. r²SCAN+rVV10 in our DFT code (PAW, 480 eV, dipole correction) relaxed up to 6 Å on each side of the interface, and the same atoms of each slab alone, for up to three pairs of endings. The values are those of the pair with the highest work of separation less the cost of its two cuts, which is the potential's. Band edges are those of the unstrained bulk crystals in HSE06, plus any spin–orbit shift, lined up by the atoms' potentials in each slab's middle, and followed to the interface along any field there. The spin–orbit shifts of TlBr are HSE06's own, on that build. They're how far the whole zone's edges move, against the mean potential, when the coupling is turned on. The spin–orbit shifts of MoS₂ are from r²SCAN in VASP.", "check_against_measurements": {"summary": "The valence offsets were compared with published measurements on 103 pairs, whatever face was measured, and the conduction offsets on 40, many of them derived from measured gaps. They were 0.91 and 0.93 eV off (root mean square). Half of the valence offsets were within 0.38 eV, but 19 missed by over 1 eV, and the worst by 3.9 eV. Sorted afterwards, those with a face that is said to be made neutral by a partly filled plane, or with a warning of a field, did no better than predicting no change, and those with a gap of over 6 eV were about 1.2 eV off. The work and the dipole are unchecked. About a fifth of the library was added after this comparison: most of its magnets, ordered alloys and semimetals, every crystal of over 24 atoms, and those with Pr, Nd or a noble gas.", "properties": {"valence offset": {"bar": "missed, with a mean error in a change of 0.92 eV, against a bar of 0.35 and 1.76 for predicting no change", "least_change_taken_as_resolved": "0.95 eV"}, "conduction offset": {"bar": "missed, with a mean error in a change of 0.70 eV, against a bar of 0.35 and 1.42 for predicting no change", "least_change_taken_as_resolved": "0.95 eV"}}}, "known_limit": "Our DFT code often warns that a k-mesh, which is shifted off Γ, lacks the crystal's symmetry. For 107 bulk crystals with that warning, the HSE06 gaps were within 0.1 eV of VASP's. Its effect on the slabs is untested.", "warnings": ["Nothing tests how far the two crystals would react in time, or whether this interface could be grown. Other faces, endings or oxygen contents can give very different values."], "caution": "Some of these results are doubtful; see the notes after them.", "substrate": {"formula": "TlBr", "space_group": "Pm-3m", "lattice_lengths_A": [3.952, 3.952, 3.952], "face": "(110)", "cells_in_the_ending": 1, "outer_planes_before_relaxing": "TlBr, TlBr at 2.8 Å", "on_the_relaxed_bare_face": "each element's outermost atom lies at a depth of 0.0 Å for Br and 0.1 Å for Tl", "hse06_gap_eV": 1.81, "r2scan_rvv10_gap_without_spin_orbit_coupling_eV": 2.19, "spin_orbit_coupling_included": true, "bare_ionisation_energy_eV": 5.89, "bare_electron_affinity_eV": 4.09}, "film": {"formula": "MoS2", "space_group": "R3m", "lattice_lengths_A": [3.178, 3.178, 18.608], "face": "(0001)", "cells_in_the_ending": 1, "outer_planes_before_relaxing": "S, Mo at 1.6 Å", "on_the_relaxed_bare_face": "each element's outermost atom lies at a depth of 0.0 Å for S and 1.6 Å for Mo", "note": "The lattice lengths are the unstrained crystal's, and the bare levels the strained film's.", "hse06_gap_eV": 1.41, "r2scan_rvv10_gap_without_spin_orbit_coupling_eV": 1.02, "spin_orbit_coupling_included": true, "bare_ionisation_energy_eV": 5.76, "bare_electron_affinity_eV": 4.35}, "fit": "10 cells of MoS₂(0001) on 4 of TlBr(110), with [10-10] along [1-10], in 88.4 Å² and 176 atoms; the film is strained by +1.6% and −0.5% in the plane and +0.2% along its normal", "values": {"valence_offset_eV": 0.0, "conduction_offset_eV": -0.39, "work_of_separation_J_per_m2": 0.33, "shortest_distance_across_A": 3.55, "interface_dipole_eV": -0.13, "alignment": "between types I and II, as the two valence edges are nearly level"}, "standard_errors": {}, "definitions": {"valence_offset_eV": "The film's valence edge less the substrate's.", "conduction_offset_eV": "The film's conduction edge less the substrate's.", "work_of_separation_J_per_m2": "The energy to part the interface into two relaxed slabs, with the film still strained.", "shortest_distance_across_A": "The shortest distance between an atom of the substrate and one of the film.", "interface_dipole_eV": "How far joining raises the film's levels against the substrate's, from where a common vacuum level puts them."}, "search": ["the learned potential PET-MAD, with D3's dispersion, relaxed 32 placings, and has a work of separation of 0.33 J/m² for this one", "TlBr ends, before relaxing and in one cell of its face, in TlBr, TlBr at 2.8 Å", "MoS₂ ends, before relaxing and in one cell of its face, in S, Mo at 1.6 Å"], "other_endings": [], "bonding": "shortest distance across 3.55 Å (S–Tl, the film's atom first); contacts within 1.17 times their covalent radii and 0.7 Å of both atoms' shortest: none", "structure": {"cell_A": [[0.0, 5.589, 0.0], [-15.809, 0.0, 0.0], [0.0, 0.0, 56.0]], "symbols": "Tl Br Tl Br Tl Br Tl Br Tl Br Tl Br Tl Br Tl Br Tl Br Tl Br Tl Br Tl Br Tl Br Tl Br Tl Br Tl Br Tl Br Tl Br Tl Br Tl Br Tl Br Tl Br Tl Br Tl Br Tl Br Tl Br Tl Br Tl Br S Mo S S Mo S S Mo S S Mo S S Mo S S Mo S S Mo S S Mo S S Mo S S Mo S S Mo S S Mo S S Mo S S Mo S S Mo S S Mo S S Mo S S Mo S S Mo S S Mo S S Mo S S Mo S S Mo S S Mo S S Mo S S Mo S S Mo S S Mo S S Mo S S Mo S S Mo S S Mo S S Mo S S Mo S S Mo S S Mo S S Mo S S Mo S S Mo S S Mo S", "substrate_atoms": 56, "positions_from_the_learned_potential_A": [[-11.87, 5.58, 7.13], [-9.9, 2.8, 7.13], [-11.86, 2.8, 9.88], [-9.89, 0.0, 9.87], [-11.86, 0.0, 12.75], [-9.88, 2.79, 12.75], [-11.86, 2.79, 15.54], [-9.88, 0.0, 15.54], [-11.86, 0.0, 18.34], [-9.88, 2.79, 18.34], [-11.83, 2.77, 21.22], [-9.85, 5.58, 21.13], [-11.83, 5.54, 24.02], [-9.85, 2.77, 23.92], [-7.92, 5.58, 7.13], [-5.95, 2.8, 7.13], [-7.91, 2.8, 9.88], [-5.94, 0.0, 9.87], [-7.9, 0.0, 12.75], [-5.93, 2.79, 12.75], [-7.9, 2.79, 15.54], [-5.93, 0.0, 15.54], [-7.9, 0.0, 18.34], [-5.93, 2.79, 18.34], [-7.88, 2.79, 21.22], [-5.9, 0.01, 21.14], [-7.88, 5.57, 24.03], [-5.9, 2.81, 23.93], [-3.97, 5.58, 7.13], [-1.99, 2.8, 7.13], [-3.96, 2.8, 9.88], [-1.99, 0.0, 9.87], [-3.95, 0.0, 12.75], [-1.98, 2.79, 12.75], [-3.95, 2.79, 15.54], [-1.98, 0.0, 15.54], [-3.95, 0.0, 18.34], [-1.98, 2.79, 18.34], [-3.93, 2.81, 21.22], [-1.95, 0.01, 21.13], [-3.92, 0.04, 24.02], [-1.95, 2.82, 23.92], [-0.02, 5.58, 7.13], [-13.85, 2.8, 7.13], [-0.01, 2.8, 9.88], [-13.84, 0.0, 9.87], [0.0, 0.0, 12.75], [-13.83, 2.79, 12.75], [0.0, 2.79, 15.54], [-13.83, 0.0, 15.54], [0.0, 0.0, 18.34], [-13.83, 2.79, 18.34], [-15.79, 2.79, 21.23], [-13.81, 5.58, 21.14], [-15.78, 5.58, 24.03], [-13.8, 2.77, 23.93], [-6.99, 4.28, 48.87], [-6.99, 0.55, 47.32], [-6.99, 4.29, 45.77], [-5.4, 3.33, 42.74], [-5.4, 5.19, 41.19], [-5.4, 3.33, 39.64], [-5.4, 5.2, 36.53], [-6.98, 4.26, 34.98], [-5.4, 5.2, 33.43], [-6.99, 4.25, 30.4], [-6.99, 0.52, 28.86], [-6.98, 4.25, 27.3], [-10.15, 4.28, 48.87], [-10.15, 0.55, 47.32], [-10.15, 4.29, 45.77], [-8.56, 3.33, 42.74], [-8.56, 5.19, 41.19], [-8.56, 3.33, 39.64], [-8.56, 5.2, 36.53], [-10.15, 4.26, 34.98], [-8.56, 5.2, 33.43], [-10.15, 4.26, 30.4], [-10.15, 0.53, 28.85], [-10.15, 4.27, 27.29], [-8.57, 1.49, 48.87], [-8.57, 3.35, 47.32], [-8.57, 1.49, 45.77], [-6.98, 0.54, 42.74], [-6.98, 2.4, 41.19], [-6.98, 0.54, 39.64], [-6.98, 2.4, 36.53], [-8.56, 1.47, 34.98], [-6.98, 2.4, 33.43], [-8.57, 1.47, 30.4], [-8.57, 3.32, 28.84], [-8.56, 1.46, 27.3], [-13.31, 4.28, 48.87], [-13.31, 0.55, 47.32], [-13.31, 4.29, 45.77], [-11.73, 3.33, 42.74], [-11.73, 5.19, 41.19], [-11.73, 3.33, 39.64], [-11.73, 5.2, 36.53], [-13.31, 4.26, 34.98], [-11.73, 5.2, 33.43], [-13.31, 4.26, 30.4], [-13.31, 0.53, 28.85], [-13.31, 4.27, 27.3], [-11.73, 1.49, 48.87], [-11.73, 3.35, 47.32], [-11.73, 1.49, 45.77], [-10.15, 0.54, 42.74], [-10.15, 2.4, 41.19], [-10.15, 0.54, 39.64], [-10.15, 2.4, 36.53], [-11.73, 1.47, 34.98], [-10.15, 2.4, 33.43], [-11.73, 1.47, 30.4], [-11.73, 3.33, 28.84], [-11.73, 1.47, 27.29], [-0.66, 4.28, 48.87], [-0.66, 0.55, 47.32], [-0.66, 4.29, 45.77], [-14.89, 3.33, 42.74], [-14.89, 5.19, 41.19], [-14.89, 3.33, 39.64], [-14.89, 5.2, 36.53], [-0.66, 4.26, 34.98], [-14.89, 5.2, 33.43], [-0.66, 4.24, 30.4], [-0.67, 0.51, 28.86], [-0.67, 4.25, 27.3], [-14.89, 1.49, 48.87], [-14.89, 3.35, 47.32], [-14.89, 1.49, 45.77], [-13.31, 0.54, 42.74], [-13.31, 2.4, 41.19], [-13.31, 0.54, 39.64], [-13.31, 2.4, 36.53], [-14.89, 1.47, 34.98], [-13.31, 2.4, 33.43], [-14.89, 1.46, 30.4], [-14.89, 3.32, 28.84], [-14.9, 1.46, 27.3], [-3.83, 4.28, 48.87], [-3.83, 0.55, 47.32], [-3.83, 4.29, 45.77], [-2.24, 3.33, 42.74], [-2.24, 5.19, 41.19], [-2.24, 3.33, 39.64], [-2.24, 5.2, 36.53], [-3.82, 4.26, 34.98], [-2.24, 5.2, 33.43], [-3.83, 4.24, 30.41], [-3.83, 0.51, 28.86], [-3.83, 4.24, 27.3], [-2.24, 1.49, 48.87], [-2.24, 3.35, 47.32], [-2.24, 1.49, 45.77], [-0.66, 0.54, 42.74], [-0.66, 2.4, 41.19], [-0.66, 0.54, 39.64], [-0.66, 2.4, 36.53], [-2.24, 1.47, 34.98], [-0.66, 2.4, 33.43], [-2.24, 1.45, 30.41], [-2.25, 3.3, 28.85], [-2.25, 1.44, 27.31], [-5.41, 1.49, 48.87], [-5.41, 3.35, 47.32], [-5.41, 1.49, 45.77], [-3.82, 0.54, 42.74], [-3.82, 2.4, 41.19], [-3.82, 0.54, 39.64], [-3.82, 2.4, 36.53], [-5.4, 1.47, 34.98], [-3.82, 2.4, 33.43], [-5.41, 1.45, 30.41], [-5.41, 3.31, 28.85], [-5.4, 1.44, 27.31]], "relaxed_positions_A": [[-11.87, 5.58, 7.13], [-9.9, 2.8, 7.13], [-11.86, 2.8, 9.88], [-9.89, 0.0, 9.87], [-11.86, 0.0, 12.75], [-9.88, 2.79, 12.75], [-11.86, 2.79, 15.54], [-9.88, 0.0, 15.54], [-11.86, 0.0, 18.34], [-9.88, 2.79, 18.34], [-11.84, 2.77, 21.22], [-9.86, 5.58, 21.23], [-11.83, 5.54, 23.94], [-9.86, 2.76, 23.92], [-7.92, 5.58, 7.13], [-5.95, 2.8, 7.13], [-7.91, 2.8, 9.88], [-5.94, 0.0, 9.87], [-7.9, 0.0, 12.75], [-5.93, 2.79, 12.75], [-7.9, 2.79, 15.54], [-5.93, 0.0, 15.54], [-7.9, 0.0, 18.34], [-5.93, 2.79, 18.34], [-7.89, 2.79, 21.22], [-5.91, 0.02, 21.22], [-7.88, 5.58, 23.95], [-5.91, 2.84, 23.91], [-3.97, 5.58, 7.13], [-1.99, 2.8, 7.13], [-3.96, 2.8, 9.88], [-1.99, 0.0, 9.87], [-3.95, 0.0, 12.75], [-1.98, 2.79, 12.75], [-3.95, 2.79, 15.54], [-1.98, 0.0, 15.54], [-3.95, 0.0, 18.34], [-1.98, 2.79, 18.34], [-3.93, 2.82, 21.21], [-1.96, 0.02, 21.22], [-3.93, 0.05, 23.95], [-1.96, 2.85, 23.91], [-0.02, 5.58, 7.13], [-13.85, 2.8, 7.13], [-0.01, 2.8, 9.88], [-13.84, 0.0, 9.87], [0.0, 0.0, 12.75], [-13.83, 2.79, 12.75], [0.0, 2.79, 15.54], [-13.83, 0.0, 15.54], [0.0, 0.0, 18.34], [-13.83, 2.79, 18.34], [-15.79, 2.8, 21.21], [-13.82, 5.58, 21.23], [-15.79, 5.6, 23.95], [-13.81, 2.78, 23.92], [-6.99, 4.29, 48.84], [-6.99, 0.56, 47.29], [-6.99, 4.29, 45.74], [-5.41, 3.34, 42.71], [-5.41, 5.2, 41.16], [-5.41, 3.34, 39.61], [-5.41, 5.21, 36.5], [-6.99, 4.27, 34.94], [-5.41, 5.21, 33.39], [-6.99, 4.24, 30.31], [-6.99, 0.51, 28.77], [-6.99, 4.25, 27.21], [-10.15, 4.29, 48.84], [-10.15, 0.56, 47.29], [-10.15, 4.29, 45.74], [-8.57, 3.34, 42.71], [-8.57, 5.2, 41.16], [-8.57, 3.34, 39.61], [-8.57, 5.21, 36.5], [-10.15, 4.27, 34.94], [-8.57, 5.21, 33.39], [-10.15, 4.25, 30.31], [-10.15, 0.52, 28.77], [-10.15, 4.26, 27.21], [-8.57, 1.5, 48.84], [-8.57, 3.35, 47.29], [-8.57, 1.5, 45.74], [-6.99, 0.55, 42.71], [-6.99, 2.41, 41.16], [-6.99, 0.55, 39.61], [-6.99, 2.41, 36.5], [-8.57, 1.47, 34.94], [-6.99, 2.41, 33.39], [-8.57, 1.46, 30.31], [-8.57, 3.31, 28.76], [-8.56, 1.45, 27.22], [-13.31, 4.29, 48.84], [-13.31, 0.56, 47.29], [-13.31, 4.29, 45.74], [-11.73, 3.34, 42.71], [-11.73, 5.2, 41.16], [-11.73, 3.34, 39.61], [-11.73, 5.21, 36.5], [-13.31, 4.27, 34.94], [-11.73, 5.21, 33.39], [-13.31, 4.25, 30.31], [-13.31, 0.52, 28.77], [-13.31, 4.26, 27.21], [-11.73, 1.5, 48.84], [-11.73, 3.35, 47.29], [-11.73, 1.5, 45.74], [-10.15, 0.55, 42.71], [-10.15, 2.41, 41.16], [-10.15, 0.55, 39.61], [-10.15, 2.41, 36.5], [-11.73, 1.47, 34.94], [-10.15, 2.41, 33.39], [-11.73, 1.46, 30.31], [-11.73, 3.32, 28.76], [-11.73, 1.46, 27.21], [-0.67, 4.29, 48.84], [-0.67, 0.56, 47.29], [-0.67, 4.29, 45.74], [-14.89, 3.34, 42.71], [-14.89, 5.2, 41.16], [-14.89, 3.34, 39.61], [-14.89, 5.21, 36.5], [-0.66, 4.27, 34.94], [-14.89, 5.21, 33.39], [-0.66, 4.24, 30.31], [-0.66, 0.51, 28.77], [-0.66, 4.24, 27.21], [-14.9, 1.5, 48.84], [-14.9, 3.35, 47.29], [-14.9, 1.5, 45.74], [-13.31, 0.55, 42.71], [-13.31, 2.41, 41.16], [-13.31, 0.55, 39.61], [-13.31, 2.41, 36.5], [-14.89, 1.47, 34.94], [-13.31, 2.41, 33.39], [-14.89, 1.46, 30.32], [-14.89, 3.31, 28.76], [-14.9, 1.45, 27.22], [-3.83, 4.29, 48.84], [-3.83, 0.56, 47.29], [-3.83, 4.29, 45.74], [-2.24, 3.34, 42.71], [-2.24, 5.2, 41.16], [-2.24, 3.34, 39.61], [-2.24, 5.21, 36.5], [-3.83, 4.27, 34.94], [-2.24, 5.21, 33.39], [-3.83, 4.23, 30.31], [-3.83, 0.5, 28.77], [-3.83, 4.24, 27.21], [-2.25, 1.5, 48.84], [-2.25, 3.35, 47.29], [-2.25, 1.5, 45.74], [-0.66, 0.55, 42.71], [-0.66, 2.41, 41.16], [-0.66, 0.55, 39.61], [-0.66, 2.41, 36.5], [-2.24, 1.47, 34.94], [-0.66, 2.41, 33.39], [-2.24, 1.45, 30.32], [-2.24, 3.3, 28.76], [-2.25, 1.43, 27.22], [-5.41, 1.5, 48.84], [-5.41, 3.35, 47.29], [-5.41, 1.5, 45.74], [-3.83, 0.55, 42.71], [-3.83, 2.41, 41.16], [-3.83, 0.55, 39.61], [-3.83, 2.41, 36.5], [-5.41, 1.47, 34.94], [-3.83, 2.41, 33.39], [-5.41, 1.45, 30.32], [-5.41, 3.3, 28.76], [-5.4, 1.44, 27.22]], "largest_force_eV_per_A": 0.036}, "notes_on_the_results": {"warnings": ["The comparison with measurements had no search of the whole zone, and took every spin–orbit shift from r²SCAN, so it doesn't test how the edges of TlBr are found here."]}, "run_times": ["structure search with the learned potential PET-MAD and D3 (176 atoms): 249 s on 16 vCPUs (AMD EPYC).", "r²SCAN+rVV10 potentials and edges of a bulk crystal in our DFT code, 2 runs (2 to 3 atoms): 5 to 9 s each on 16 vCPUs (AMD EPYC, Intel Xeon).", "HSE06 band edges of a bulk crystal in our DFT code, 2 runs (2 to 3 atoms): 5 to 17 s each on 16 vCPUs (AMD EPYC).", "r²SCAN+rVV10 relaxation of a slab in our DFT code, 3 runs (56 to 176 atoms): 57 to 721 s each on 16 vCPUs (AMD EPYC, Intel Xeon).", "r²SCAN+rVV10 single point of a slab in our DFT code, 3 runs (56 to 176 atoms): 27 to 253 s each on 16 vCPUs (AMD EPYC, Intel Xeon).", "HSE06 band edges of TlBr, at listed points and over the zone, in our DFT code (2 atoms): 7 s on 16 vCPUs (AMD EPYC).", "HSE06 band edges of TlBr over the zone, without and with spin–orbit coupling, each started from r²SCAN, in our DFT code (2 atoms): 58 s on 16 vCPUs (Intel Xeon).", "HSE06 band edges of MoS₂, at listed points and over the zone, in our DFT code (3 atoms): 16 s on 16 vCPUs (AMD EPYC)."]}